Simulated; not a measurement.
{"formula": "Cd2As3At", "space_group": "C2/c", "property": "Bader charges", "method": {"name": "r²SCAN+rVV10, with Bader's analysis of the density", "program": "our DFT code", "known_error": "In our tests on over 100 crystals, our DFT code's and VASP's mean charges of an element differed by 0.01 e in the median, and by about 0.3 e at most, in perchlorates, where our DFT code's match a calculation with all the electrons."}, "notes": ["A Bader charge is not an oxidation state: in a salt it's usually smaller, and in an alloy it also counts how the atoms share the space.", "Our own script averages the atoms' charges, and gives any maximum of the density on a bond between two like atoms of a non-metal or metalloid to those atoms.", "The values leave out spin–orbit coupling.", "The remaining notes are on the crystal's structure and ground state.", "Nearly all the compounds of At from which the hull is built are copies of like elements' compounds, so a missing competing phase is likelier than usual.", "Spin–orbit coupling, left out unless a result names it, is strong in At. In our r²SCAN tests it raised four astatides' formation energies by 0.2 eV per At atom, lowered KAtF₄'s by as much, and narrowed the astatides' gaps by up to 0.9 eV."], "caution": "The crystal's structure or ground state is in some doubt; see the notes after the results.", "structure": {"cell": {"a": 8.525, "b": 9.71, "c": 7.974, "beta": 100.69}, "sites": [["Cd", "8f", 0.2472, 0.1427, 0.2919], ["As", "4e", 0, 0.7906, 0.25], ["As", "8f", 0.1232, 0.0478, 0.97], ["At", "4e", 0, 0.3764, 0.25]], "relaxed_in": "r²SCAN+rVV10", "starting_structure": "a guess, made by putting other elements into another crystal's structure, with its cell estimated from like compounds, by learned potentials and a fit to DFT's volumes"}, "values": {"mean_charges_e": {"Cd": 0.6, "As": -0.25, "At": -0.45}, "mean_basin_volumes_Å3": {"Cd": 21.5, "As": 25.2, "At": 43.6}}, "ground_state": {"method": "r²SCAN+rVV10", "program": "our DFT code", "energy_above_hull_meV_per_atom": 0, "magnetic_order": "none"}, "notes_on_the_results": {"notes": ["The remaining notes are on the crystal's structure and ground state.", "At its size, the gap in r²SCAN+rVV10 is typically 20 to 40% too narrow, by our tests, and can be under half the real one."]}, "run_times": {"this_property": ["Our DFT code, r²SCAN+rVV10 single point with Bader charges (12 atoms, 147 k-points): 24 s on 16 vCPUs (Intel Xeon)."]}}